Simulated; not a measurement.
{"series": "Pairs of an interstitial H with a defect on a site of Ge in quartz-type GeO2, at the charge +1", "what_changes": "the partner", "about": "These values are gathered from the members' own records, and the series may have further members that aren't given here. A pair of members is compared in the methods that have both. The methods disagree on it if two put it in opposite orders, each by more than any stated margin, and it's otherwise too close to tell if one is within that margin. Signs are counted likewise. A percentage is null where the mean size is within the margin. Agreement between methods doesn't show that they're right.", "quantities": [{"quantity": "the relaxation volume with the Fermi level tied to the conduction band's edge, in Å³", "methods_and_checks": ["Plane-wave PAW DFT, from supercells' stresses, with each method on its own lattice. Against measurements, and as a share of their mean size, HSE06 missed the volumes of 12 dopants in Si, Ge, GaAs and diamond by 20% on average, the pressure shifts of 16 levels in Si, Ge, GaAs and InP by 19%, and the traceless dipoles of 6 defects in Si and diamond by 26%, with every clear sign right. Most of those levels' shifts are largely the band's own. No other host was checked, and so no oxide or nitride."], "members": [{"member": "Al on a site of Ge", "HSE06": 11.2, "DD-r²SCAN": 10.6, "HSEsol": 7.6}, {"member": "Hf on a site of Ge", "HSE06": 22.2, "DD-r²SCAN": 21.2, "r²SCAN": 19.7}], "agreement": {"margin": 0.7, "all methods": {"on_each_member's_sign": {"agree": 2, "disagree": 0}, "on_each_pair's_order": {"agree": 1, "disagree": 0}}, "DD-r²SCAN against HSE06": {"on_each_member's_sign": {"agree": 2, "disagree": 0}, "on_each_pair's_order": {"agree": 1, "disagree": 0}, "mean_difference": -0.8, "mean_absolute_difference_as_percent_of_the_mean_size": 4.8, "mean_absolute_difference_in_changes_between_members_as_percent_of_their_mean_size": 3.6}}}]}